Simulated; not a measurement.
{"series": "Diffusion of B along the Σ11 (113)[1-10] symmetric tilt boundary of metals", "what_changes": "the host", "about": "These values are gathered from the members' own records, and the series may have further members that aren't given here. A pair of members is compared in the methods that have both. The methods disagree on it if two put it in opposite orders, each by more than any stated margin, and it's otherwise too close to tell if one is within that margin. Signs are counted likewise. A percentage is null where the mean size is within the margin. Agreement between methods doesn't show that they're right.", "quantities": [{"quantity": "activation energy in the easiest direction, in eV", "methods_and_checks": [{"for": ["Al (fcc)", "Cu (fcc)", "Mo (bcc)", "Rh (fcc)", "Ag (fcc)", "W (bcc)", "Ir (fcc)", "Au (fcc)"], "about": "r²SCAN forms and saddles in the DFT code, from a learned potential's search, with the other methods as single points on those structures, scaled to their own lattices. They're at 0 K, with one defect in a small periodic cell. Each activation energy counts from the lowest state in its own cell, so a boundary that binds the mover can have a higher one than the crystal and still carry more. H, B, C, N and O were made to travel only as interstitials. This sort missed its lab check, of activation energies in metals. Differences between guests in one metal were off by 0.41 eV, or 148% of their measured size. Differences between metals' self-diffusion were off by 0.50 eV, or 54% of their measured size. Most guests' measurements are of the triple product, which includes segregation, and were compared with the route's top over the guest in the perfect crystal. The median of three of our higher-energy boundaries stood for a polycrystal. Each was taken in its easiest direction, though a real polycrystal needs the harder ones too."}, {"for": ["Co (fcc)", "Ni (fcc)"], "about": "Each activation energy counts from the lowest state in its own cell, so a boundary that binds the mover can have a higher one than the crystal and still carry more. H, B, C, N and O were made to travel only as interstitials. This sort missed its lab check, of activation energies in metals. Differences between guests in one metal were off by 0.41 eV, or 148% of their measured size. Differences between metals' self-diffusion were off by 0.50 eV, or 54% of their measured size. Most guests' measurements are of the triple product, which includes segregation, and were compared with the route's top over the guest in the perfect crystal. The median of three of our higher-energy boundaries stood for a polycrystal. Each was taken in its easiest direction, though a real polycrystal needs the harder ones too."}], "members": [{"member": "Al (fcc)", "r²SCAN": 0.87, "PBEsol": 0.76, "RPBE": 0.67}, {"member": "Co (fcc)"}, {"member": "Ni (fcc)"}, {"member": "Cu (fcc)", "r²SCAN": 1.7, "PBEsol": 1.75, "RPBE": 1.48}, {"member": "Mo (bcc)", "r²SCAN": 2.06, "PBEsol": 2.06, "RPBE": 1.97}, {"member": "Rh (fcc)", "r²SCAN": 1.92, "PBEsol": 2.15, "RPBE": 1.81}, {"member": "Ag (fcc)", "r²SCAN": 1.01, "PBEsol": 1.19, "RPBE": 0.85}, {"member": "W (bcc)", "r²SCAN": 2.32, "PBEsol": 2.33, "RPBE": 2.2}, {"member": "Ir (fcc)", "r²SCAN": 2.16, "PBEsol": 2.39, "RPBE": 2.04}, {"member": "Au (fcc)", "note": "For B as an interstitial, at the boundary: at its highest point along [1-10] the two sides have sheared by 0.6 Å, which one defect couldn't do to a wide boundary, so that barrier may depend on the cell's width.", "r²SCAN": 0.48, "PBEsol": 0.65, "RPBE": 0.42}]}, {"quantity": "segregation energy of the lowest state, in eV (negative where it's bound)", "methods_and_checks": [{"for": ["Al (fcc)", "Cu (fcc)", "Mo (bcc)", "Rh (fcc)", "Ag (fcc)", "W (bcc)", "Ir (fcc)", "Au (fcc)"], "about": "r²SCAN forms and saddles in the DFT code, from a learned potential's search, with the other methods as single points on those structures, scaled to their own lattices. They're at 0 K, with one defect in a small periodic cell. Each activation energy counts from the lowest state in its own cell, so a boundary that binds the mover can have a higher one than the crystal and still carry more. H, B, C, N and O were made to travel only as interstitials. This sort missed its lab check, of activation energies in metals. Differences between guests in one metal were off by 0.41 eV, or 148% of their measured size. Differences between metals' self-diffusion were off by 0.50 eV, or 54% of their measured size. Most guests' measurements are of the triple product, which includes segregation, and were compared with the route's top over the guest in the perfect crystal. The median of three of our higher-energy boundaries stood for a polycrystal. Each was taken in its easiest direction, though a real polycrystal needs the harder ones too."}, {"for": ["Co (fcc)", "Ni (fcc)"], "about": "Each activation energy counts from the lowest state in its own cell, so a boundary that binds the mover can have a higher one than the crystal and still carry more. H, B, C, N and O were made to travel only as interstitials. This sort missed its lab check, of activation energies in metals. Differences between guests in one metal were off by 0.41 eV, or 148% of their measured size. Differences between metals' self-diffusion were off by 0.50 eV, or 54% of their measured size. Most guests' measurements are of the triple product, which includes segregation, and were compared with the route's top over the guest in the perfect crystal. The median of three of our higher-energy boundaries stood for a polycrystal. Each was taken in its easiest direction, though a real polycrystal needs the harder ones too."}], "members": [{"member": "Al (fcc)", "r²SCAN": -0.73, "PBEsol": -0.57, "RPBE": -0.5}, {"member": "Co (fcc)"}, {"member": "Ni (fcc)"}, {"member": "Cu (fcc)", "r²SCAN": -1.19, "PBEsol": -1.23, "RPBE": -0.96}, {"member": "Mo (bcc)", "r²SCAN": -3.75, "PBEsol": -3.74, "RPBE": -3.46}, {"member": "Rh (fcc)", "r²SCAN": -0.84, "PBEsol": -0.98, "RPBE": -0.75}, {"member": "Ag (fcc)", "r²SCAN": -0.52, "PBEsol": -0.64, "RPBE": -0.37}, {"member": "W (bcc)", "r²SCAN": -4.47, "PBEsol": -4.42, "RPBE": -4.12}, {"member": "Ir (fcc)", "r²SCAN": -1.12, "PBEsol": -1.25, "RPBE": -1.04}, {"member": "Au (fcc)", "note": "For B as an interstitial, at the boundary: at its highest point along [1-10] the two sides have sheared by 0.6 Å, which one defect couldn't do to a wide boundary, so that barrier may depend on the cell's width.", "r²SCAN": -0.41, "PBEsol": -0.55, "RPBE": -0.29}]}, {"quantity": "activation energy in the easiest direction less the perfect crystal's, in eV", "methods_and_checks": [{"for": ["Al (fcc)", "Cu (fcc)", "Mo (bcc)", "Rh (fcc)", "Ag (fcc)", "W (bcc)", "Ir (fcc)", "Au (fcc)"], "about": "r²SCAN forms and saddles in the DFT code, from a learned potential's search, with the other methods as single points on those structures, scaled to their own lattices. They're at 0 K, with one defect in a small periodic cell. Each activation energy counts from the lowest state in its own cell, so a boundary that binds the mover can have a higher one than the crystal and still carry more. H, B, C, N and O were made to travel only as interstitials. This sort missed its lab check, of activation energies in metals. Differences between guests in one metal were off by 0.41 eV, or 148% of their measured size. Differences between metals' self-diffusion were off by 0.50 eV, or 54% of their measured size. Most guests' measurements are of the triple product, which includes segregation, and were compared with the route's top over the guest in the perfect crystal. The median of three of our higher-energy boundaries stood for a polycrystal. Each was taken in its easiest direction, though a real polycrystal needs the harder ones too."}, {"for": ["Co (fcc)", "Ni (fcc)"], "about": "Each activation energy counts from the lowest state in its own cell, so a boundary that binds the mover can have a higher one than the crystal and still carry more. H, B, C, N and O were made to travel only as interstitials. This sort missed its lab check, of activation energies in metals. Differences between guests in one metal were off by 0.41 eV, or 148% of their measured size. Differences between metals' self-diffusion were off by 0.50 eV, or 54% of their measured size. Most guests' measurements are of the triple product, which includes segregation, and were compared with the route's top over the guest in the perfect crystal. The median of three of our higher-energy boundaries stood for a polycrystal. Each was taken in its easiest direction, though a real polycrystal needs the harder ones too."}], "members": [{"member": "Al (fcc)", "r²SCAN": -0.15, "PBEsol": -0.13, "RPBE": -0.17}, {"member": "Co (fcc)"}, {"member": "Ni (fcc)"}, {"member": "Cu (fcc)", "r²SCAN": 0.74, "PBEsol": 0.77, "RPBE": 0.6}, {"member": "Mo (bcc)", "r²SCAN": 0.78, "PBEsol": 0.82, "RPBE": 0.77}, {"member": "Rh (fcc)", "r²SCAN": -0.24, "PBEsol": -0.15, "RPBE": -0.24}, {"member": "Ag (fcc)", "r²SCAN": 0.13, "PBEsol": 0.19, "RPBE": 0.04}, {"member": "W (bcc)", "r²SCAN": 0.63, "PBEsol": 0.73, "RPBE": 0.63}, {"member": "Ir (fcc)", "r²SCAN": -0.24, "PBEsol": -0.11, "RPBE": -0.22}, {"member": "Au (fcc)", "note": "For B as an interstitial, at the boundary: at its highest point along [1-10] the two sides have sheared by 0.6 Å, which one defect couldn't do to a wide boundary, so that barrier may depend on the cell's width.", "r²SCAN": -0.12, "PBEsol": -0.1, "RPBE": -0.16}]}, {"quantity": "activation energy of that mover's dilute flux in the easiest direction less the perfect crystal's, in eV (with the segregation energy counted)", "methods_and_checks": [{"for": ["Al (fcc)", "Cu (fcc)", "Mo (bcc)", "Rh (fcc)", "Ag (fcc)", "W (bcc)", "Ir (fcc)", "Au (fcc)"], "about": "r²SCAN forms and saddles in the DFT code, from a learned potential's search, with the other methods as single points on those structures, scaled to their own lattices. They're at 0 K, with one defect in a small periodic cell. Each activation energy counts from the lowest state in its own cell, so a boundary that binds the mover can have a higher one than the crystal and still carry more. H, B, C, N and O were made to travel only as interstitials. This sort missed its lab check, of activation energies in metals. Differences between guests in one metal were off by 0.41 eV, or 148% of their measured size. Differences between metals' self-diffusion were off by 0.50 eV, or 54% of their measured size. Most guests' measurements are of the triple product, which includes segregation, and were compared with the route's top over the guest in the perfect crystal. The median of three of our higher-energy boundaries stood for a polycrystal. Each was taken in its easiest direction, though a real polycrystal needs the harder ones too."}, {"for": ["Co (fcc)", "Ni (fcc)"], "about": "Each activation energy counts from the lowest state in its own cell, so a boundary that binds the mover can have a higher one than the crystal and still carry more. H, B, C, N and O were made to travel only as interstitials. This sort missed its lab check, of activation energies in metals. Differences between guests in one metal were off by 0.41 eV, or 148% of their measured size. Differences between metals' self-diffusion were off by 0.50 eV, or 54% of their measured size. Most guests' measurements are of the triple product, which includes segregation, and were compared with the route's top over the guest in the perfect crystal. The median of three of our higher-energy boundaries stood for a polycrystal. Each was taken in its easiest direction, though a real polycrystal needs the harder ones too."}], "members": [{"member": "Al (fcc)", "r²SCAN": -0.88, "PBEsol": -0.7, "RPBE": -0.67}, {"member": "Co (fcc)"}, {"member": "Ni (fcc)"}, {"member": "Cu (fcc)", "r²SCAN": -0.45, "PBEsol": -0.46, "RPBE": -0.36}, {"member": "Mo (bcc)", "r²SCAN": -2.97, "PBEsol": -2.91, "RPBE": -2.68}, {"member": "Rh (fcc)", "r²SCAN": -1.08, "PBEsol": -1.14, "RPBE": -0.99}, {"member": "Ag (fcc)", "r²SCAN": -0.39, "PBEsol": -0.45, "RPBE": -0.33}, {"member": "W (bcc)", "r²SCAN": -3.85, "PBEsol": -3.7, "RPBE": -3.49}, {"member": "Ir (fcc)", "r²SCAN": -1.36, "PBEsol": -1.37, "RPBE": -1.26}, {"member": "Au (fcc)", "note": "For B as an interstitial, at the boundary: at its highest point along [1-10] the two sides have sheared by 0.6 Å, which one defect couldn't do to a wide boundary, so that barrier may depend on the cell's width.", "r²SCAN": -0.53, "PBEsol": -0.65, "RPBE": -0.45}]}]}